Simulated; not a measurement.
{"formula": "GdThB8", "space_group": "Cmmm", "property": "plasma frequency and Fermi velocity", "method": {"name": "r²SCAN", "program": "The DFT code and BoltzTraP2 26.3.1", "known_error": "In our tests on 28 metals, its plasma frequencies missed the measured ones by 13% in the median and were mostly too high, most of all in the magnets Fe and FeSn, at 1.7 and 2.6 times the measured."}, "notes": ["BoltzTraP2 interpolated the bands from 8012 irreducible k-points. The sums over the Fermi surface are at 300 K, without spin–orbit coupling. The plasma frequency is Drude's, unscreened. All electrons are taken to have one mean free path λ, which isn't calculated. Correlations that make electrons heavier are left out.", "These are the figures of the magnetic order that is given, and can change much with that order.", "The remaining notes are on the crystal's structure and ground state.", "r²SCAN can choose the wrong magnetic order in a metal."], "values": {"plasma_frequency_eV": 3.64, "rms_fermi_velocity_1e5_m_per_s": 5.83, "resistivity_times_mean_free_path_1e-16_ohm_m2": 23.1, "lowest_plasma_frequency_eV": 2.82, "highest_plasma_frequency_eV": 4.26, "resistivity_times_mean_free_path_along_best_axis_1e-16_ohm_m2": 16.9, "resistivity_times_mean_free_path_along_worst_axis_1e-16_ohm_m2": 37.6}, "structure": {"cell": {"a": 10.092, "b": 10.264, "c": 4.089}, "sites": [["Gd", "4i", 0, 0.1819, 0], ["Th", "4g", 0.3142, 0, 0], ["B", "4h", 0.0892, 0, 0.5], ["B", "4j", 0, 0.4119, 0.5], ["B", "8m", 0.25, 0.25, 0.2022], ["B", "8q", 0.1427, 0.3175, 0.5], ["B", "8q", 0.1811, 0.1437, 0.5]], "relaxed_in": "r²SCAN", "starting_structure": "a guess, made by putting other elements into another crystal's structure, and relaxing or resizing it with learned potentials"}, "ground_state": {"method": "r²SCAN", "program": "dft", "energy_above_hull_meV_per_atom": 2, "magnetic_order": "antiferromagnetic"}, "notes_on_the_results": {"notes": ["The plasma frequency is 4.26 eV along c, 3.68 along b and 2.82 along a, with a root mean square of 3.64. On their own k-mesh, these sums have 0.16 states per eV and atom at the Fermi level.", "The resistivity times λ is 16.9 × 10⁻¹⁶ Ω m² along c, 22.8 along b and 37.6 along a, with a harmonic mean of 23.1."]}, "run_times": {"this_property": ["r²SCAN single point with band energies, 38 runs (40 atoms, 216 k-points, spin-polarised): from 59 s (bands at 345 k-points) to 3.3 min (bands at 401 k-points) on 16 vCPUs, summing to 66 min.", "BoltzTraP2, band interpolation and Boltzmann transport, 5 runs (40 atoms, 14 bands): from 4 s (57 irreducible k-points) to 57 s (2,814 irreducible k-points) on 4 vCPUs (AMD EPYC), summing to 87 s.", "BoltzTraP2, band interpolation and Boltzmann transport (40 atoms, 14 bands, 8,012 irreducible k-points): 2.8 min on 32 vCPUs (AMD EPYC).", "Together these used 19 vCPU-hours."]}}